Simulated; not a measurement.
{"series": "added HX (2.8 per nm²), on a rearranged form of amorphous SiO₂ with free OH", "what_changes": "the halogen X", "about": "These values are gathered from the members' own records, and the series may have further members that aren't given here. A pair of members is compared in the methods that have both. The methods disagree on it if two put it in opposite orders, each by more than any stated margin, and it's otherwise too close to tell if one is within that margin. Signs are counted likewise. A percentage is null where the mean size is within the margin. Agreement between methods doesn't show that they're right.", "quantities": [{"quantity": "the mean energy of HX(g) → HX(surface, split or whole), in eV", "methods_and_checks": ["r²SCAN+rVV10, on the lowest structures that a search on learned potentials and DFT's relaxations found. A mean or a change counts from the starting surface. RPBE, rev-vdW-DF2 and HSE06 are single points on the r²SCAN+rVV10 structures and lattice, and of those only rev-vdW-DF2 has dispersion. The cell keeps the untreated lattice, so a modified layer can be strained. Energies have no zero-point, thermal or spin–orbit terms, and none is a barrier. These values haven't been checked against measurements. The starting surface is a rearranged form, which a search with nothing added found below the surface as it was first made."], "members": [{"member": "F", "note": "Back bonds broken in the cell: 8. Added atoms that lie beneath a neighbour, other than H on N, O or a halogen: 0. Atoms other than H, N, O, S and halogens that lie over 1.2 Å from the starting places that they best match: 7 Si (up to 2.9 Å). Still whole: 0 of the 4 HF. New bonds among the surface's own atoms: 4 Si–O. These changes count from the rearranged start. Of the back bonds of the surface as it was first made it breaks fewer (6), so some may only undo that rearrangement. Formed, and still on the surface: 1 H₂O.", "r²SCAN+rVV10": -1.81, "RPBE": -1.46, "rev-vdW-DF2": -1.67, "HSE06": -1.66}, {"member": "Cl", "note": "Back bonds broken in the cell: 8. Added atoms that lie beneath a neighbour, other than H on N, O or a halogen: 0. Atoms other than H, N, O, S and halogens that lie over 1.2 Å from the starting places that they best match: 7 Si (up to 2.9 Å). Still whole: 0 of the 4 HCl. New bonds among the surface's own atoms: 4 Si–O. These changes count from the rearranged start. Of the back bonds of the surface as it was first made it breaks fewer (6), so some may only undo that rearrangement. Formed, and still on the surface: 1 H₂O.", "r²SCAN+rVV10": -1.28, "RPBE": -0.88, "rev-vdW-DF2": -1.18, "HSE06": -1.1}], "agreement": {"margin": 0.03, "all methods": {"on_each_member's_sign": {"agree": 2, "disagree": 0}, "on_each_pair's_order": {"agree": 1, "disagree": 0}}, "RPBE against r²SCAN+rVV10": {"on_each_member's_sign": {"agree": 2, "disagree": 0}, "on_each_pair's_order": {"agree": 1, "disagree": 0}, "mean_difference": 0.375, "mean_absolute_difference_as_percent_of_the_mean_size": 24.3, "mean_absolute_difference_in_changes_between_members_as_percent_of_their_mean_size": 9.4}, "rev-vdW-DF2 against r²SCAN+rVV10": {"on_each_member's_sign": {"agree": 2, "disagree": 0}, "on_each_pair's_order": {"agree": 1, "disagree": 0}, "mean_difference": 0.12, "mean_absolute_difference_as_percent_of_the_mean_size": 7.8, "mean_absolute_difference_in_changes_between_members_as_percent_of_their_mean_size": 7.5}, "HSE06 against r²SCAN+rVV10": {"on_each_member's_sign": {"agree": 2, "disagree": 0}, "on_each_pair's_order": {"agree": 1, "disagree": 0}, "mean_difference": 0.165, "mean_absolute_difference_as_percent_of_the_mean_size": 10.7, "mean_absolute_difference_in_changes_between_members_as_percent_of_their_mean_size": 5.7}}}, {"quantity": "the rise of the vacuum level over the slab's inside, in eV", "methods_and_checks": ["r²SCAN+rVV10, on the lowest structures that a search on learned potentials and DFT's relaxations found. A mean or a change counts from the starting surface. RPBE, rev-vdW-DF2 and HSE06 are single points on the r²SCAN+rVV10 structures and lattice, and of those only rev-vdW-DF2 has dispersion. The cell keeps the untreated lattice, so a modified layer can be strained. Energies have no zero-point, thermal or spin–orbit terms, and none is a barrier. These values haven't been checked against measurements. The starting surface is a rearranged form, which a search with nothing added found below the surface as it was first made. A rebuilt layer's shift of levels depends on the structure that its search ended in, which all the methods share. In 76 such layers a second search moved it by a mean 22% (0.24 eV) in r²SCAN+rVV10, and by up to 2 eV, with a change of sign. It moved 78 plain overlayers' shifts by a mean 4%, and seven of those by 0.05 to 0.5 eV."], "members": [{"member": "F", "r²SCAN+rVV10": 0.38, "RPBE": 0.37, "rev-vdW-DF2": 0.37, "HSE06": 0.39}, {"member": "Cl", "r²SCAN+rVV10": 0.33, "RPBE": 0.33, "rev-vdW-DF2": 0.31, "HSE06": 0.32}], "agreement": {"margin": 0.03, "all methods": {"on_each_member's_sign": {"agree": 2, "disagree": 0}, "on_each_pair's_order": {"agree": 1, "disagree": 0}}, "RPBE against r²SCAN+rVV10": {"on_each_member's_sign": {"agree": 2, "disagree": 0}, "on_each_pair's_order": {"agree": 1, "disagree": 0}, "mean_difference": -0.005, "mean_absolute_difference_as_percent_of_the_mean_size": 1.4, "mean_absolute_difference_in_changes_between_members_as_percent_of_their_mean_size": 20.0}, "rev-vdW-DF2 against r²SCAN+rVV10": {"on_each_member's_sign": {"agree": 2, "disagree": 0}, "on_each_pair's_order": {"agree": 1, "disagree": 0}, "mean_difference": -0.015, "mean_absolute_difference_as_percent_of_the_mean_size": 4.2, "mean_absolute_difference_in_changes_between_members_as_percent_of_their_mean_size": 20.0}, "HSE06 against r²SCAN+rVV10": {"on_each_member's_sign": {"agree": 2, "disagree": 0}, "on_each_pair's_order": {"agree": 1, "disagree": 0}, "mean_difference": 0.0, "mean_absolute_difference_as_percent_of_the_mean_size": 2.8, "mean_absolute_difference_in_changes_between_members_as_percent_of_their_mean_size": 40.0}}}, {"quantity": "the energy to take off H₂O(g), in eV", "methods_and_checks": ["r²SCAN+rVV10. Each value is one local removal from the lowest structure that a search found, with ligands from within 5 Å. What stays behind was only relaxed, so a value is an upper bound, and can jump by several eV between members with the atom that was within reach and how well its hole heals. All the methods share those structures, so their agreement doesn't make such a jump a trend in etching. None has been checked against a measurement. RPBE, rev-vdW-DF2 and HSE06 are single points on the r²SCAN+rVV10 structures and lattice, and of those only rev-vdW-DF2 has dispersion. The cell keeps the untreated lattice, so a modified layer can be strained. Energies have no zero-point, thermal or spin–orbit terms, and none is a barrier."], "members": [{"member": "F", "note": "Bonds cut: none. It had 2 of its 2 ligands already.", "r²SCAN+rVV10": 0.9, "RPBE": 0.33, "rev-vdW-DF2": 0.85, "HSE06": 0.61}, {"member": "Cl", "note": "Bonds cut: none. It had 2 of its 2 ligands already.", "r²SCAN+rVV10": 0.89, "RPBE": 0.33, "rev-vdW-DF2": 0.84, "HSE06": 0.61}], "agreement": {"margin": 0.03, "all methods": {"on_each_member's_sign": {"agree": 2, "disagree": 0}, "on_each_pair's_order": {"agree": 0, "disagree": 0, "too_close_to_tell": 1}}, "RPBE against r²SCAN+rVV10": {"on_each_member's_sign": {"agree": 2, "disagree": 0}, "on_each_pair's_order": {"agree": 0, "disagree": 0, "too_close_to_tell": 1}, "mean_difference": -0.565, "mean_absolute_difference_as_percent_of_the_mean_size": 63.1, "mean_absolute_difference_in_changes_between_members_as_percent_of_their_mean_size": null}, "rev-vdW-DF2 against r²SCAN+rVV10": {"on_each_member's_sign": {"agree": 2, "disagree": 0}, "on_each_pair's_order": {"agree": 0, "disagree": 0, "too_close_to_tell": 1}, "mean_difference": -0.05, "mean_absolute_difference_as_percent_of_the_mean_size": 5.6, "mean_absolute_difference_in_changes_between_members_as_percent_of_their_mean_size": null}, "HSE06 against r²SCAN+rVV10": {"on_each_member's_sign": {"agree": 2, "disagree": 0}, "on_each_pair's_order": {"agree": 0, "disagree": 0, "too_close_to_tell": 1}, "mean_difference": -0.285, "mean_absolute_difference_as_percent_of_the_mean_size": 31.8, "mean_absolute_difference_in_changes_between_members_as_percent_of_their_mean_size": null}}}]}